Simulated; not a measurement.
{"series": "added HCl (1 for each (1×1) cell), on bare (111) faces of the class: oxide", "what_changes": "the material, and with it the slab's cell and thickness", "about": "These values are gathered from the members' own records, and the series may have further members that aren't given here. A pair of members is compared in the methods that have both. The methods disagree on it if two put it in opposite orders, each by more than any stated margin, and it's otherwise too close to tell if one is within that margin. Signs are counted likewise. A percentage is null where the mean size is within the margin. Agreement between methods doesn't show that they're right.", "quantities": [{"quantity": "the mean energy of HCl(g) → HCl(surface, split or whole), in eV", "methods_and_checks": ["r²SCAN+rVV10, on the lowest structures that a search on learned potentials and DFT's relaxations found. A mean or a change counts from the starting surface. RPBE, rev-vdW-DF2 and HSE06 are single points on the r²SCAN+rVV10 structures and lattice, and of those only rev-vdW-DF2 has dispersion. The cell keeps the untreated lattice, so a modified layer can be strained. Energies have no zero-point, thermal or spin–orbit terms, and none is a barrier. These values haven't been checked against measurements."], "members": [{"member": "bare bixbyite In₂O₃(111), at 0.6 per nm²", "note": "The added atoms lie on the surface, and break none of its back bonds. Still whole: 0 of the 1 HCl.", "r²SCAN+rVV10": -2.81, "RPBE": -1.89, "rev-vdW-DF2": -2.43, "HSE06": -2.45}, {"member": "bare bixbyite Y₂O₃(111), at 0.5 per nm²", "note": "The added atoms lie on the surface, and break none of its back bonds. Still whole: 0 of the 1 HCl.", "r²SCAN+rVV10": -3.53, "RPBE": -2.7, "rev-vdW-DF2": -3.2, "HSE06": -3.23}], "agreement": {"margin": 0.03, "all methods": {"on_each_member's_sign": {"agree": 2, "disagree": 0}, "on_each_pair's_order": {"agree": 1, "disagree": 0}}, "RPBE against r²SCAN+rVV10": {"on_each_member's_sign": {"agree": 2, "disagree": 0}, "on_each_pair's_order": {"agree": 1, "disagree": 0}, "mean_difference": 0.875, "mean_absolute_difference_as_percent_of_the_mean_size": 27.6, "mean_absolute_difference_in_changes_between_members_as_percent_of_their_mean_size": 12.5}, "rev-vdW-DF2 against r²SCAN+rVV10": {"on_each_member's_sign": {"agree": 2, "disagree": 0}, "on_each_pair's_order": {"agree": 1, "disagree": 0}, "mean_difference": 0.355, "mean_absolute_difference_as_percent_of_the_mean_size": 11.2, "mean_absolute_difference_in_changes_between_members_as_percent_of_their_mean_size": 6.9}, "HSE06 against r²SCAN+rVV10": {"on_each_member's_sign": {"agree": 2, "disagree": 0}, "on_each_pair's_order": {"agree": 1, "disagree": 0}, "mean_difference": 0.33, "mean_absolute_difference_as_percent_of_the_mean_size": 10.4, "mean_absolute_difference_in_changes_between_members_as_percent_of_their_mean_size": 8.3}}}, {"quantity": "the rise of the vacuum level over the slab's inside, in eV", "methods_and_checks": ["r²SCAN+rVV10, on the lowest structures that a search on learned potentials and DFT's relaxations found. A mean or a change counts from the starting surface. RPBE, rev-vdW-DF2 and HSE06 are single points on the r²SCAN+rVV10 structures and lattice, and of those only rev-vdW-DF2 has dispersion. The cell keeps the untreated lattice, so a modified layer can be strained. Energies have no zero-point, thermal or spin–orbit terms, and none is a barrier. These values haven't been checked against measurements."], "members": [{"member": "bare bixbyite In₂O₃(111), at 0.6 per nm²", "r²SCAN+rVV10": -0.03, "RPBE": -0.01, "rev-vdW-DF2": -0.04, "HSE06": -0.02}, {"member": "bare bixbyite Y₂O₃(111), at 0.5 per nm²", "r²SCAN+rVV10": 0.05, "RPBE": 0.06, "rev-vdW-DF2": 0.04, "HSE06": 0.06}], "agreement": {"margin": 0.03, "all methods": {"on_each_member's_sign": {"agree": 1, "disagree": 0, "too_close_to_tell": 1}, "on_each_pair's_order": {"agree": 1, "disagree": 0}}, "RPBE against r²SCAN+rVV10": {"on_each_member's_sign": {"agree": 1, "disagree": 0, "too_close_to_tell": 1}, "on_each_pair's_order": {"agree": 1, "disagree": 0}, "mean_difference": 0.015, "mean_absolute_difference_as_percent_of_the_mean_size": 37.5, "mean_absolute_difference_in_changes_between_members_as_percent_of_their_mean_size": 12.5}, "rev-vdW-DF2 against r²SCAN+rVV10": {"on_each_member's_sign": {"agree": 1, "disagree": 0, "too_close_to_tell": 1}, "on_each_pair's_order": {"agree": 1, "disagree": 0}, "mean_difference": -0.01, "mean_absolute_difference_as_percent_of_the_mean_size": 25.0, "mean_absolute_difference_in_changes_between_members_as_percent_of_their_mean_size": 0.0}, "HSE06 against r²SCAN+rVV10": {"on_each_member's_sign": {"agree": 1, "disagree": 0, "too_close_to_tell": 1}, "on_each_pair's_order": {"agree": 1, "disagree": 0}, "mean_difference": 0.01, "mean_absolute_difference_as_percent_of_the_mean_size": 25.0, "mean_absolute_difference_in_changes_between_members_as_percent_of_their_mean_size": 0.0}}}]}